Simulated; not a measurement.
{"formula": "FrRbVSe3", "space_group": "C2/m", "property": "a calculation that gave no result", "of": {"calculation": "a fit to the energies of spin orders", "settings": {"transition": "Néel"}}, "method": {"name": "a fit to the energies of spin orders, for the crystal as relaxed in r²SCAN+rVV10", "program": "The DFT code for the ground state"}, "notes": ["The remaining notes are on the crystal's structure and ground state.", "Nearly all the compounds of Fr from which the hull is built are copies of like elements' compounds, so a missing competing phase is likelier than usual.", "Without a U, the gap in r²SCAN+rVV10 of a compound with moments on an open d shell can be several times too narrow.", "r²SCAN+rVV10 can choose the wrong magnetic order, or give one to a crystal that really has none."], "structure": {"cell": {"a": 14.092, "b": 7.351, "c": 10.267, "beta": 126.91}, "sites": [["Fr", "4i", 0.2062, 0, 0.8227], ["Rb", "4i", 0.4176, 0, 0.6478], ["V", "4i", 0.1106, 0, 0.1716], ["Se", "4g", 0, 0.2515, 0], ["Se", "4i", 0.1125, 0, 0.3939], ["Se", "4i", 0.298, 0, 0.2425]], "relaxed_in": "r²SCAN+rVV10", "starting_structure": "a guess, made by putting other elements into another crystal's structure, with its cell estimated from like compounds, by learned potentials and a fit to DFT's volumes"}, "ground_state": {"method": "r²SCAN+rVV10", "program": "dft", "energy_above_hull_meV_per_atom": 9, "magnetic_order": "antiferromagnetic"}, "notes_on_the_results": {"notes": ["The calculation in r²SCAN+rVV10 gave no ordering temperature. The couplings were to be fitted to the energies of collinear orders. 12 runs were made, in cells of up to 24 atoms, of which 8 are left out, for moments that changed their sizes or directions. The k-meshes have 24 to 45 points. That leaves too few to fix the couplings, so there are no values. Spins that turn over or change size with their order don't follow a Heisenberg model."]}, "run_times": {"this_calculation": ["r²SCAN+rVV10 single point, 20 runs (spin-polarised): from 43 s (12 atoms, 45 k-points) to 2.8 min (24 atoms, 24 k-points) on 16 vCPUs, summing to 37 min."]}}